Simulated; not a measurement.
{"film": "TaSi2", "space_group": "P6_422 (181)", "method": "Exact exchange with the random phase approximation (RPA) on PBEsol's orbitals, in our DFT code, on rev-vdW-DF2's structures, with a screening cutoff of 400 eV whose convergence wasn't tested. Fermi–Dirac smearing of 0.1 eV is roughly taken out by the mean of the energy and the free energy, which wasn't tested against narrower widths. The RPA's values haven't been checked against measurements. The functionals beside it: Plane-wave PAW DFT in our DFT code, with no Hubbard U or spin–orbit coupling. rev-vdW-DF2 made the structures, and the other functionals are single points on those. Each energy had a search for lower electronic states, and is extrapolated to no smearing. optB88-vdW is close kin to rev-vdW-DF2, so their agreement shows little, and RPBE has no dispersion, which leaves layered and molecular crystals strained or unbound. VASP repeats three of the functionals on the same structures and meshes, at 600 eV, with its GW datasets for the transition metals, as the lower of runs with and without spin.", "static_energy_of_formation_from_the_solid_elements_in_eV_an_atom": {"by_mesh": [{"k_meshes": {"TaSi2": "5×5×4", "Ta": "9×9×9", "Si": "7×7×7"}, "RPA": -0.463}, {"k_meshes": {"TaSi2": "7×7×4", "Ta": "12×12×12", "Si": "9×9×9"}, "RPA": -0.465}, {"k_meshes": {"TaSi2": "8×8×5", "Ta": "14×14×14", "Si": "11×11×11"}, "RPA": -0.465}], "functionals": {"rev-vdW-DF2": -0.44, "r²SCAN+rVV10": -0.483, "optB88-vdW": -0.33, "RPBE": -0.45}, "functionals_in_VASP": {"rev-vdW-DF2": -0.458, "r²SCAN+rVV10": -0.476, "optB88-vdW": -0.337}}, "VASP's_as_a_percentage_of_dft's": {"rev-vdW-DF2": 104.1, "r²SCAN+rVV10": 98.6, "optB88-vdW": 102.1}, "functionals_as_percentages_of_the_RPA_on_its_finest_mesh": {"rev-vdW-DF2": 95, "r²SCAN+rVV10": 104, "optB88-vdW": 71, "RPBE": 97}, "structure_in_rev-vdW-DF2": {"cell": {"a_Å": 4.8, "b_Å": 4.8, "c_Å": 6.586, "alpha": 90.0, "beta": 90.0, "gamma": 120.0}, "fractional_positions": "Ta 0.0000 0.5000 0.3333; Ta 0.5000 0.5000 0.6667; Ta 0.5000 0.0000 0.0000; Si 0.8408 0.6815 0.0000; Si 0.1592 0.8408 0.6667; Si 0.6815 0.8408 0.3333; Si 0.1592 0.3185 0.0000; Si 0.8408 0.1592 0.6667; Si 0.3185 0.1592 0.3333"}, "run_times": ["the RPA on PBEsol's orbitals, in our DFT code, 6 runs (1 to 9 atoms): 11 to 18 s each on one H200.", "the RPA on PBEsol's orbitals, in our DFT code, 3 runs (2 atoms): 8 to 10 s each on one H100."]}